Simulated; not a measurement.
{"formula": "RaYAgS3", "space_group": "C2/m", "property": "orbital make-up of the electronic states", "method": {"name": "r²SCAN+rVV10, with Löwdin's projections of the states", "program": "our DFT code", "known_error": "In our tests on 61 crystals, our DFT code and VASP agreed within 0.05 eV on a centre and 1 point on a share nine times in ten, but another choice of orbitals often changes a share by 10 to 60% of itself, and typically moves a centre by 0.1 eV, or by 0.3 for an early metal's d and 0.7 for a metal's p."}, "notes": ["Our DFT code projects the states on free atoms' orbitals, made orthogonal by Löwdin's method, and our own script averages over energy, so counts and shares are approximate.", "A shell's centre is the mean energy of the middle 80% of its filled states, over all its element's atoms, and its marks are the means around their 10% and 90% points. Its count includes its share of the bonds, so a formally empty shell has one too.", "Energies are from the valence-band top, and states are counted down to −12 eV, or −17 for Y 4d and S 3p. A shell may have gaps between its marks, so its centre is a mean and needn't be a level. Weight in a distant band can pull a mark far out, and the centre too.", "The shares of the highest filled and the lowest empty state are means over any states that are degenerate with them. Those within 0.3 eV can differ, since a flatter band nearby can outweigh that state.", "The rest of the states lies in shells that aren't named, such as most elements' outer s, or in no orbital, as between the atoms. Most metals' empty p shells aren't projected on, so their neighbours' counts and shares take in part of that weight.", "The empty d shell of Ra is projected on for the shares, and not for the counts.", "The d shells of Ra and Y are wide enough to take in part of the neighbours' states, so their weight in the filled states can be too high.", "The values leave out spin–orbit coupling.", "The remaining notes are on the crystal's structure and ground state.", "Nearly all the compounds of Ra from which the hull is built are copies of like elements' compounds, so a missing competing phase is likelier than usual.", "r²SCAN+rVV10 puts Cu's and Ag's filled d levels too high, so such a compound's gap is typically 0.6 to 1.1 eV too narrow, and can close."], "structure": {"cell": {"a": 17.609, "b": 4.085, "c": 8.647, "beta": 102.6}, "sites": [["Ag", "4i", 0.0176, 0, 0.7091], ["Ra", "4i", 0.3632, 0, 0.9299], ["Y", "4i", 0.3372, 0, 0.4219], ["S", "2a", 0, 0, 0], ["S", "2d", 0, 0.5, 0.5], ["S", "4i", 0.1739, 0, 0.795], ["S", "4i", 0.175, 0, 0.3716]], "relaxed_in": "r²SCAN+rVV10", "starting_structure": "a guess, made by putting other elements into another crystal's structure, with its cell estimated from like compounds, by learned potentials and a fit to DFT's volumes"}, "values": {"filled_shells": {"Ag 4d": {"electrons_per_atom": 9.9, "centre_eV": -3.22, "lower_mark_eV": -4.2, "upper_mark_eV": -1.5}, "Y 4d": {"electrons_per_atom": 1.8, "centre_eV": null, "lower_mark_eV": null, "upper_mark_eV": -1.7}, "S 3p": {"electrons_per_atom": 5.1, "centre_eV": -2.42, "lower_mark_eV": -4.1, "upper_mark_eV": -0.9}}, "shares_within_0.3_eV_of_the_valence_band_top_percent": {"S 3p": 64, "Ag 4d": 27, "Y 4d": 3, "Ra 6d": 2, "the rest": 3}, "shares_within_0.3_eV_of_the_conduction_band_bottom_percent": {"Y 4d": 43, "Ra 6d": 38, "S 3p": 6, "Ag 4d": 1, "the rest": 13}, "shares_of_the_highest_filled_state_percent": {"S 3p": 65, "Ag 4d": 28, "Y 4d": 3, "Ra 6d": 2, "the rest": 1}, "shares_of_the_lowest_empty_state_percent": {"Y 4d": 46, "Ra 6d": 43, "S 3p": 3, "Ag 4d": 1, "the rest": 8}}, "ground_state": {"method": "r²SCAN+rVV10", "program": "our DFT code", "energy_above_hull_meV_per_atom": 19, "magnetic_order": "none"}, "notes_on_the_results": {"notes": ["Part of Y 4d lies far down, among the s bands, which pull its lower mark down to −12.2 eV, and can pull its centre too, which comes out at −3.89 eV, so neither is given as a value."]}, "run_times": {"this_property": ["Our DFT code, r²SCAN+rVV10 single point with density of states, 2 runs (12 atoms, 147 k-points, 1,372-point k-mesh for the density of states): 57 to 67 s each on 16 vCPUs (Intel Xeon).", "Of these, the runs added for the analysis of the shells (methods run: r²SCAN+rVV10) used 18 vCPU-minutes.", "Of these, the runs added for the analysis of the band edges (methods run: r²SCAN+rVV10) used 15 vCPU-minutes.", "A calculation may also rest on runs that weren't added for it."]}}